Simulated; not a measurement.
{"formula": "Ba5Pt2In", "space_group": "I4/mcm", "property": "plasma frequency and Fermi velocity", "method": {"name": "r²SCAN", "program": "The DFT code and BoltzTraP2 26.3.1", "known_error": "In our tests on 28 metals, its plasma frequencies missed the measured ones by 13% in the median and were mostly too high, most of all in the magnets Fe and FeSn, at 1.7 and 2.6 times the measured."}, "notes": ["BoltzTraP2 interpolated the bands from 288 irreducible k-points. The sums over the Fermi surface are at 300 K, without spin–orbit coupling. The plasma frequency is Drude's, unscreened. All electrons are taken to have one mean free path λ, which isn't calculated. Correlations that make electrons heavier are left out.", "These are the figures of the magnetic order that is given, and can change much with that order."], "caution": "The crystal's structure or ground state is in some doubt; see the notes after the results.", "values": {"plasma_frequency_eV": 1.86, "rms_fermi_velocity_1e5_m_per_s": 2.59, "resistivity_times_mean_free_path_1e-16_ohm_m2": 40.5, "lowest_plasma_frequency_eV": 1.48, "highest_plasma_frequency_eV": 2.02, "resistivity_times_mean_free_path_along_best_axis_1e-16_ohm_m2": 34.3, "resistivity_times_mean_free_path_along_worst_axis_1e-16_ohm_m2": 63.4, "spin_polarisation_of_current_percent": 4}, "structure": {"cell": {"a": 8.632, "c": 16.147}, "sites": [["Ba", "4c", 0, 0, 0], ["Ba", "16l", 0.1714, 0.6714, 0.1326], ["Pt", "8h", 0.3794, 0.8794, 0], ["In", "4a", 0, 0, 0.25]], "relaxed_in": "r²SCAN", "starting_structure": "a guess, made by putting other elements into another crystal's structure, and relaxing or resizing it with learned potentials"}, "ground_state": {"method": "r²SCAN", "program": "dft", "energy_above_hull_meV_per_atom": 17, "magnetic_order": "ferromagnetic"}, "notes_on_the_results": {"notes": ["The plasma frequency is 2.02 eV in the ab plane and 1.48 along c, with a root mean square of 1.86.", "The resistivity times λ is 34.3 × 10⁻¹⁶ Ω m² in the ab plane and 63.4 along c, with a harmonic mean of 40.5.", "The mean plasma frequency is 1.34 eV for the majority spin and 1.29 eV for the minority spin, which add in squares. In these sums the two spins have 0.40 and 0.34 states per eV and atom, with root-mean-square velocities of 2.55 and 2.64 × 10⁵ m/s. With one relaxation time, the current's spin polarisation is 4%, in favour of the majority spin.", "The remaining notes are on the crystal's structure and ground state.", "DFT often gives a metal weak moments that the real one lacks, so this one's may not be real."]}, "run_times": {"this_property": ["r²SCAN single point with band energies, 7 runs (16 atoms, 147 k-points, spin-polarised): from 18 s (bands at 20 k-points) to 3.3 min (bands at 320 k-points) on 16 vCPUs, summing to 13 min.", "BoltzTraP2, band interpolation and Boltzmann transport, 4 runs (16 atoms): from 4 s (19 bands, 46 irreducible k-points) to 8 s (17 bands, 20 irreducible k-points) on 4 vCPUs (Intel Xeon), summing to 21 s.", "Together these used 3.6 vCPU-hours."]}}